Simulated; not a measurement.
{"material": "amorphous Si₇₇La₁₆Ti₇ oxynitride with 20% N", "family": "silicate, aluminate and oxynitride glasses", "design": {"Al": 0, "Mg": 0, "Sr": 0, "La": 16, "Y": 0, "Sc": 0, "Ta": 0, "Ti": 7, "nitrogen": 20}, "nominal_atomic_percent": {"Si": 28.05, "La": 5.83, "Ti": 2.55, "O": 50.86, "N": 12.71}, "method": "One small cell of this glass, which a learned potential quenched from the melt. r²SCAN in the DFT code relaxed the atoms without spin, in a cell whose volume the potential had set, and HSE06 was run on the result. A gap lies between a cell's highest filled and lowest empty levels at Γ, so tail and defect states count. The formation energy is from the elements' crystals and O₂ and N₂ molecules, with no correction. The quench is many orders of magnitude faster than any real melt's, and the glass has no hydrogen or pores, so a deposited film may be denser or lighter. This composition may crystallise, unmix or lose nitrogen when it is really melted.", "check_against_measurements": "None of these values has been checked against measurements.", "atoms_in_the_cell": {"La": 5, "N": 11, "O": 41, "Si": 23, "Ti": 2}, "shows_crystalline_order": false, "formation_energy_ev_per_atom": -2.624, "r2scan_gap_ev": 3.096, "hse06_gap_ev": 4.218, "relaxation": {"converged": true, "steps": 7, "energy_change_ev": -0.141, "largest_force_left_ev_per_angstrom": 0.029}, "structure_from_the_learned_potential": {"cubic_cell_side_angstrom": 10.485, "positions_angstrom": {"La": [[0.634, 2.399, 7.425], [0.137, 5.331, 4.067], [9.437, 7.963, 9.745], [3.618, 7.356, 3.532], [2.071, 5.243, 0.291]], "N": [[7.82, 0.404, 3.898], [2.286, 6.313, 7.507], [9.757, 10.177, 0.373], [9.417, 2.594, 0.047], [2.176, 9.982, 0.651], [10.031, 7.053, 7.462], [7.348, 0.968, 1.207], [0.323, 4.704, 8.992], [2.668, 9.503, 4.327], [10.297, 9.325, 5.35], [3.665, 8.221, 9.259]], "O": [[0.437, 4.629, 6.316], [9.287, 9.454, 7.958], [0.415, 9.667, 2.789], [7.219, 4.195, 6.286], [5.922, 9.074, 0.294], [6.044, 4.353, 0.624], [0.977, 1.524, 1.502], [9.65, 1.372, 5.929], [3.579, 4.659, 9.219], [7.782, 9.749, 6.0], [6.777, 1.635, 7.166], [1.172, 7.568, 10.351], [3.027, 3.096, 1.44], [5.527, 10.213, 2.613], [4.66, 0.945, 0.379], [1.394, 8.936, 7.64], [3.72, 8.752, 6.63], [7.889, 0.689, 9.185], [6.221, 8.974, 8.254], [6.934, 3.043, 2.891], [5.289, 10.017, 5.094], [1.235, 7.392, 3.997], [4.77, 4.416, 2.911], [5.993, 5.996, 4.807], [2.909, 3.572, 6.823], [2.867, 2.872, 4.174], [6.653, 8.197, 3.711], [2.432, 5.202, 3.003], [4.768, 5.433, 6.897], [8.252, 5.194, 9.883], [2.103, 1.862, 9.31], [8.801, 3.22, 8.09], [6.081, 6.652, 9.595], [8.696, 6.442, 4.273], [6.944, 5.788, 2.479], [0.297, 4.223, 1.749], [3.435, 1.094, 6.063], [3.274, 7.445, 1.336], [9.344, 2.233, 2.747], [6.36, 3.922, 8.654], [5.055, 3.332, 5.404]], "Si": [[9.341, 3.987, 9.472], [10.295, 2.718, 1.522], [7.187, 6.656, 3.856], [1.049, 9.026, 4.165], [0.643, 10.346, 1.329], [3.61, 2.659, 5.621], [5.771, 4.746, 5.827], [6.428, 9.829, 3.947], [7.812, 1.652, 2.72], [2.767, 8.02, 7.749], [3.711, 10.001, 5.522], [6.58, 5.085, 9.775], [8.655, 0.95, 0.073], [6.232, 4.341, 2.222], [7.257, 3.122, 7.529], [5.857, 0.074, 1.049], [3.259, 3.803, 2.873], [3.406, 4.987, 7.673], [5.423, 8.209, 9.459], [9.001, 0.07, 5.22], [0.567, 5.725, 7.555], [2.59, 8.399, 0.18], [10.353, 8.646, 6.97]], "Ti": [[2.83, 1.382, 0.343], [7.333, 10.338, 7.661]]}}, "structure_relaxed_by_dft": {"cubic_cell_side_angstrom": 10.485, "positions_angstrom": {"La": [[0.616, 2.375, 7.433], [0.128, 5.346, 4.108], [9.464, 7.973, 9.713], [3.581, 7.348, 3.535], [2.098, 5.231, 0.309]], "N": [[7.805, 0.392, 3.883], [2.269, 6.323, 7.46], [9.798, 10.196, 0.354], [9.451, 2.59, 0.043], [2.209, 9.98, 0.669], [10.025, 7.062, 7.451], [7.359, 0.953, 1.181], [0.308, 4.745, 9.021], [2.635, 9.487, 4.338], [10.27, 9.337, 5.334], [3.652, 8.212, 9.245]], "O": [[0.416, 4.597, 6.349], [9.303, 9.49, 7.93], [0.388, 9.682, 2.776], [7.234, 4.204, 6.33], [5.91, 9.059, 0.272], [6.006, 4.375, 0.642], [1.012, 1.529, 1.521], [9.652, 1.397, 5.885], [3.564, 4.672, 9.191], [7.773, 9.781, 6.006], [6.77, 1.633, 7.172], [1.188, 7.566, 10.342], [3.051, 3.119, 1.471], [5.53, 10.207, 2.569], [4.668, 0.921, 0.326], [1.383, 8.939, 7.599], [3.729, 8.766, 6.633], [7.872, 0.648, 9.197], [6.23, 8.934, 8.231], [6.949, 3.046, 2.859], [5.259, 10.003, 5.043], [1.195, 7.405, 3.938], [4.782, 4.419, 2.946], [6.019, 5.978, 4.83], [2.906, 3.571, 6.816], [2.897, 2.854, 4.187], [6.662, 8.193, 3.71], [2.436, 5.198, 3.076], [4.773, 5.436, 6.909], [8.231, 5.176, 9.915], [2.136, 1.898, 9.374], [8.791, 3.208, 8.121], [6.044, 6.636, 9.588], [8.698, 6.484, 4.314], [6.971, 5.784, 2.506], [0.305, 4.207, 1.797], [3.443, 1.094, 6.067], [3.28, 7.422, 1.314], [9.348, 2.184, 2.719], [6.344, 3.923, 8.668], [5.076, 3.338, 5.421]], "Si": [[9.338, 3.996, 9.489], [10.319, 2.708, 1.523], [7.198, 6.657, 3.884], [1.011, 9.041, 4.146], [0.674, 10.352, 1.323], [3.633, 2.657, 5.636], [5.793, 4.745, 5.859], [6.408, 9.824, 3.907], [7.806, 1.638, 2.693], [2.751, 8.031, 7.73], [3.695, 9.997, 5.511], [6.563, 5.082, 9.787], [8.68, 0.94, 0.051], [6.229, 4.356, 2.231], [7.248, 3.109, 7.559], [5.867, 0.07, 1.006], [3.271, 3.813, 2.909], [3.392, 4.998, 7.652], [5.405, 8.2, 9.437], [8.981, 0.087, 5.207], [0.549, 5.729, 7.564], [2.594, 8.401, 0.178], [10.337, 8.648, 6.941]], "Ti": [[2.86, 1.41, 0.377], [7.338, 10.314, 7.675]]}}, "run_times": ["a learned potential's quench at 7 K/ps in LAMMPS, 4 melts to a run, 4 runs (398 to 401 atoms): 4,393 to 4,802 s each on 4 vCPUs (AMD EPYC).", "a learned potential's quench of 6 small cells in LAMMPS (80 atoms): 281 s on 4 vCPUs (AMD EPYC).", "r²SCAN relaxation, 6 runs (77 to 82 atoms): 53 to 91 s each on 16 vCPUs (AMD EPYC).", "r²SCAN single point, 6 runs (77 to 82 atoms): 7 to 11 s each on 16 vCPUs (AMD EPYC, Intel Xeon).", "HSE06 single point, 6 runs (77 to 82 atoms): 14 to 24 s each on 16 vCPUs (AMD EPYC)."]}